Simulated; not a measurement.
{"series": "Ordered monolayers: R–SH → RS* + H*; bare tetragonal SrTiO₃(001), SrO-ended; 2.20 molecules per nm²", "what_changes": "the tail", "about": "These values are gathered from the members' own records, and the series may have further members that aren't given here. A pair of members is compared in the methods that have both. The methods disagree on it if two put it in opposite orders, each by more than any stated margin, and it's otherwise too close to tell if one is within that margin. Signs are counted likewise. A percentage is null where the mean size is within the margin. Agreement between methods doesn't show that they're right.", "quantities": [{"quantity": "the energy of the equation, per molecule, in eV", "methods_and_checks": ["Plane-wave PAW DFT in VASP 6.6.1, at 0 K with no vibrations. rev-vdW-DF2 relaxed the structures, and r²SCAN+rVV10, optB88-vdW and BEEF-vdW are single points on those. This slab is thin: with four more planes, one layer's change of work function grew by 0.29 eV (12%), and the energy moved by at most 0.05 eV (4%). These calculations missed our marks against measured monolayers, as their changes of work function are off by 69 to 87%, mostly too negative, and their energies are unchecked. A second, harder search of 55 random layers found a packing over 0.1 eV lower for 3 of them, by up to 0.3 eV (16%). It moved their changes of work function, which depend strongly on the packing, by about 0.14 eV (12%) on average, and by up to 1.6 eV."], "members": [{"member": "R = phenyl", "rev-vdW-DF2": -2.11, "r²SCAN+rVV10": -2.36, "optB88-vdW": -2.32, "BEEF-vdW": -1.86}, {"member": "R = 1H,1H,2H,2H-perfluorodecyl", "rev-vdW-DF2": -2.18, "r²SCAN+rVV10": -2.49, "optB88-vdW": -2.68, "BEEF-vdW": -2.19}], "agreement": {"margin": 0.1, "all methods": {"on_each_member's_sign": {"agree": 2, "disagree": 0}, "on_each_pair's_order": {"agree": 0, "disagree": 0, "too_close_to_tell": 1}}, "r²SCAN+rVV10 against rev-vdW-DF2": {"on_each_member's_sign": {"agree": 2, "disagree": 0}, "on_each_pair's_order": {"agree": 0, "disagree": 0, "too_close_to_tell": 1}, "mean_difference": -0.28, "mean_absolute_difference_as_percent_of_the_mean_size": 13.1, "mean_absolute_difference_in_changes_between_members_as_percent_of_their_mean_size": null}, "optB88-vdW against rev-vdW-DF2": {"on_each_member's_sign": {"agree": 2, "disagree": 0}, "on_each_pair's_order": {"agree": 0, "disagree": 0, "too_close_to_tell": 1}, "mean_difference": -0.355, "mean_absolute_difference_as_percent_of_the_mean_size": 16.6, "mean_absolute_difference_in_changes_between_members_as_percent_of_their_mean_size": null}, "BEEF-vdW against rev-vdW-DF2": {"on_each_member's_sign": {"agree": 2, "disagree": 0}, "on_each_pair's_order": {"agree": 0, "disagree": 0, "too_close_to_tell": 1}, "mean_difference": 0.12, "mean_absolute_difference_as_percent_of_the_mean_size": 6.1, "mean_absolute_difference_in_changes_between_members_as_percent_of_their_mean_size": null}}}, {"quantity": "the change of work function, in eV", "methods_and_checks": ["Plane-wave PAW DFT in VASP 6.6.1, at 0 K with no vibrations. rev-vdW-DF2 relaxed the structures, and r²SCAN+rVV10, optB88-vdW and BEEF-vdW are single points on those. This slab is thin: with four more planes, one layer's change of work function grew by 0.29 eV (12%), and the energy moved by at most 0.05 eV (4%). These calculations missed our marks against measured monolayers, as their changes of work function are off by 69 to 87%, mostly too negative, and their energies are unchecked. A second, harder search of 55 random layers found a packing over 0.1 eV lower for 3 of them, by up to 0.3 eV (16%). It moved their changes of work function, which depend strongly on the packing, by about 0.14 eV (12%) on average, and by up to 1.6 eV."], "members": [{"member": "R = phenyl", "rev-vdW-DF2": 2.3, "r²SCAN+rVV10": 2.46, "optB88-vdW": 2.32, "BEEF-vdW": 2.37}, {"member": "R = 1H,1H,2H,2H-perfluorodecyl", "rev-vdW-DF2": 1.85, "r²SCAN+rVV10": 1.99, "optB88-vdW": 1.87, "BEEF-vdW": 1.92}], "agreement": {"margin": 0.3, "all methods": {"on_each_member's_sign": {"agree": 2, "disagree": 0}, "on_each_pair's_order": {"agree": 1, "disagree": 0}}, "r²SCAN+rVV10 against rev-vdW-DF2": {"on_each_member's_sign": {"agree": 2, "disagree": 0}, "on_each_pair's_order": {"agree": 1, "disagree": 0}, "mean_difference": 0.15, "mean_absolute_difference_as_percent_of_the_mean_size": 7.2, "mean_absolute_difference_in_changes_between_members_as_percent_of_their_mean_size": 4.4}, "optB88-vdW against rev-vdW-DF2": {"on_each_member's_sign": {"agree": 2, "disagree": 0}, "on_each_pair's_order": {"agree": 1, "disagree": 0}, "mean_difference": 0.02, "mean_absolute_difference_as_percent_of_the_mean_size": 1.0, "mean_absolute_difference_in_changes_between_members_as_percent_of_their_mean_size": 0.0}, "BEEF-vdW against rev-vdW-DF2": {"on_each_member's_sign": {"agree": 2, "disagree": 0}, "on_each_pair's_order": {"agree": 1, "disagree": 0}, "mean_difference": 0.07, "mean_absolute_difference_as_percent_of_the_mean_size": 3.4, "mean_absolute_difference_in_changes_between_members_as_percent_of_their_mean_size": 0.0}}}]}